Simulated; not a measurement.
{"reaction": "IrCl3 + H → IrCl2 + HCl", "what": "Abstraction in the gas: H takes Cl from Ir.", "about": "One reaction of two uncharged molecules in the gas. The first is a precursor for atomic layer or chemical vapour deposition, a fragment of one or the product of its earlier exchanges, and the other a co-reactant, etchant, by-product or radical that it may meet. Such reactions run where doses overlap, and are only analogues of those on a surface. The reaction was listed by rule, so the same pair may react faster in another way, and its molecules may never have been made. Each is taken as a monomer, though some, such as BH3 and many of Al's, dimerise. Formulas show which atoms are joined, and no multiple bonds.", "method": {"program": "PySCF 2.15.1, in Gaussian basis sets with density fitting. Elements beyond Kr have scalar-relativistic core potentials, and lighter ones no relativity.", "search": "The learned potential OrbMol-v2 searched each molecule's shapes, conformers and spins. It sought the path from random guesses with the bonds half made, and by drawing the free molecules together, and followed each saddle down on both sides. Isomers of one complex are taken to interconvert freely.", "structures": "The lowest few forms of each molecule and the lowest path's saddles were relaxed in ωB97X-D3(BJ), in def2-TZVP with def2-SVP on C and H. So were that path's intermediates, and the reactants' complex and the deepest one where the potential binds them by over 34 kJ/mol, in one whole spin. That functional also gave the harmonic vibrations (by finite differences), the dipoles, the Mayer bond orders and the Hirshfeld charges, whose free atoms are spherical, spin-restricted Hartree–Fock ones.", "energies": "Single points on those structures in def2-TZVPD, with no counterpoise correction. ωB97M-V is the main method, and each molecule has the spin that is lowest in it. Open shells are unrestricted, and so is a singlet saddle, pair's complex or molecule with a partly filled d shell, where ωB97X-D3(BJ) finds that lower. Those states were tested for stability only in that functional, from which the others start. The d⁰ molecules of Cr, Ru and Os were tested too, unless a doubt says otherwise, but are taken as open shells only where all four functionals prefer that by 8 kJ/mol or more, since exact exchange favours it. Other singlet molecules are restricted and untested. r²SCAN has no exact exchange, and usually puts barriers too low. Spin–orbit coupling is left out, but for the levels of free O, OH and halogen atoms, which are from separate first-order PBE0 runs in our DFT code.", "CCSD(T)": "On restricted Hartree–Fock orbitals with a frozen core, in def2-TZVPP, plus MP2's change on going to def2-QZVPP. It isn't extrapolated to a complete basis. Transition metals' outer s and p shells, and the d shells of Ga to Br and In to I, are correlated in these valence bases with no counterpoise correction, which overbinds their saddles and complexes (by up to 26 kJ/mol, or 39%, in a few tests in MP2).", "thermal_terms": "Ideal gases at 1 bar, of rigid rotors with unscaled harmonic vibrations, each in one conformer. The entropy of modes under about 100 cm⁻¹ is damped by Grimme's formula. All the methods share these terms.", "rates": "Transition-state theory from the free reactants over each saddle, with Eckart's tunnelling. That is in series with their meeting, as hard spheres 5 Å across, and with the products' parting, by detailed balance with such a meeting (or for a single product, with its falling apart at kT/h). They're forward rates, in the limit of high pressure, with any complex in a steady state. An error of 10 kJ/mol changes one eightfold at 300 °C. The shared entropies' error can be tenfold too, and isn't in the spread."}, "known_errors": ["Against measurements on small molecules, ωB97M-V missed three of our five marks. Its reaction enthalpies are off by 7 kJ/mol on average (8%) in 27 cases with no transition metal, which passed, and by 20 (24%) in 14 with one, which missed. Its 16 rates of abstraction are off threefold on average, which passed. Its 12 other rates are off twentyfold, and their changes between like cases by 106%, which missed. The worst are its only two of transition metals: Ti(NMe2)4 with NH3 is ten million times too slow, for no known reason, and Fe(CO)4 with H2, which changes spin, 20,000 times too fast. Its 20 activation energies are off by 7 kJ/mol (42%), which missed. In that order CCSD(T), which lacks that Ti case, is off by 6%, 16%, elevenfold, eightfold and 21%. Four more cases have no calculated rate. Nearly all the rates are of silanes and germanes, and none is of Mo, W, Ru, Rh or Ir, nor of an exchange between centres, a silylation, an addition to an oxo or a transfer of O.", "In 47 random cases with a rate, most of them small, a separate search from other random starts gave one over ten times higher in 1 (2%), by 300,000 times, and over ten times lower in 2.", "DFT refines only the potential's lowest saddle for a stage, unless that fails. "], "molecules": {"IrCl3": {"spin": "triplet", "other_spins_over_it_kJ_mol": {"singlet": {"ωB97M-V": 14.1, "PW6B95-D3(BJ)": 18.3, "PBE0-D3(BJ)": 24.4, "r²SCAN-D4": 32.8}}, "reacting_bonds": ["Ir–Cl 2.18 Å, order 1.14"], "charges_e": ["Ir +0.28"], "dipole_D": 1.08, "symmetry_number": 2}, "H": {"spin": "doublet", "dipole_D": 0.0, "symmetry_number": 1}, "IrCl2": {"spin": "quartet", "charges_e": ["Ir +0.27"], "dipole_D": 0.01, "symmetry_number": 2}, "HCl": {"spin": "singlet", "reacting_bonds": ["H–Cl 1.28 Å, order 0.99"], "dipole_D": 1.26, "symmetry_number": 1}}, "reaction_enthalpy_at_298_K_kJ_mol": {"ωB97M-V": -208.4, "PW6B95-D3(BJ)": -184.7, "PBE0-D3(BJ)": -177.1, "r²SCAN-D4": -167.2, "CCSD(T)": -187.9, "range": "41.2 kJ/mol, 22% of their mean size", "signs": "agree"}, "of_which_zero_point_kJ_mol": 14.4, "reaction_entropy_at_298_K_J_mol_K": 16.1, "ωB97M-V_reaction_free_energy_at_1_bar_kJ_mol": {"100 °C": -214.3, "200 °C": -215.4, "300 °C": -216.3, "400 °C": -217.0}, "paths": [{"whole_spin": "quartet", "tries": 264, "path": "The lowest found. A lower one may exist.", "stages": [{"saddle_between": "the reactants' complex and the products' complex, by descents in DFT", "imaginary_mode_cm-1": "735i", "enthalpy_over_the_free_reactants_at_298_K_kJ_mol": {"ωB97M-V": -159.2, "PW6B95-D3(BJ)": -157.6, "PBE0-D3(BJ)": -161.8, "r²SCAN-D4": -175.3, "CCSD(T)": -163.4, "range": "17.7 kJ/mol, 11% of their mean size", "signs": "agree"}, "of_which_zero_point_kJ_mol": 12.9, "entropy_at_298_K_J_mol_K": -96.8, "parting": ["Ir–Cl 2.42 Å, order 0.68"], "forming": ["H–Cl 1.69 Å, order 0.36"], "other_bonds_between_the_two": ["Ir–H 1.63 Å, order 0.63"], "charge_on_the_first_reactants_atoms_e": -0.08, "spin_on_them": 3.01, "structure_Å": "Ir 0.00 0.00 0.00; Cl 0.55 -0.84 1.96; Cl -0.10 2.40 0.23; Cl -0.61 -0.50 -2.06; H 1.04 1.24 -0.19"}], "lowest_complexes_found": [{"what": "the reactants' complex", "enthalpy_over_the_free_reactants_at_298_K_kJ_mol": {"ωB97M-V": -211.2, "PBE0-D3(BJ)": -217.3, "r²SCAN-D4": -238.9, "range": "27.7 kJ/mol, 12% of their mean size", "signs": "agree"}, "entropy_at_298_K_J_mol_K": -102.1, "parting": ["Ir–Cl 2.20 Å, order 1.13"], "forming": ["H–Cl 2.59 Å, order 0.04"], "other_bonds_between_the_two": ["Ir–H 1.58 Å, order 0.89"], "charge_on_the_first_reactants_atoms_e": -0.01, "spin_on_them": 2.95}, {"what": "the products' complex", "enthalpy_over_the_free_reactants_at_298_K_kJ_mol": {"ωB97M-V": -214.9, "PBE0-D3(BJ)": -187.5, "r²SCAN-D4": -181.7, "range": "33.2 kJ/mol, 17% of their mean size", "signs": "agree"}, "entropy_at_298_K_J_mol_K": -73.0, "parting": ["Ir–Cl 2.85 Å, order 0.21"], "forming": ["H–Cl 1.29 Å, order 0.95"], "charge_on_the_first_reactants_atoms_e": -0.15, "spin_on_them": 3.0}]}], "rates": {"°C": [100, 200, 300, 400], "log10_rate_constant_cm3_per_molecule_and_s": {"ωB97M-V": [-8.7, -8.6, -8.6, -8.5], "PW6B95-D3(BJ)": [-8.7, -8.6, -8.6, -8.5], "PBE0-D3(BJ)": [-8.7, -8.6, -8.6, -8.5], "r²SCAN-D4": [-8.7, -8.6, -8.6, -8.5], "CCSD(T)": [-8.7, -8.6, -8.6, -8.5], "range": [0.0, 0.0, 0.0, 0.0]}, "ωB97M-V_log10_chance_per_collision": [0.0, 0.0, 0.0, 0.0], "ωB97M-V_limited_at_300_°C_by": "the reactants' meeting, so this is only a ceiling, and the need to line up can make the real rate far lower", "ωB97M-V_tunnelling_factor_at_the_highest_saddle": [1.0, 1.0, 1.0, 1.0]}, "doubts": ["An open 5d shell has strong spin–orbit coupling, which is left out, and can move these energies by tens of kJ/mol.", "Some of these results are doubtful; see the notes after them."], "notes_on_the_results": {"doubts": ["A complex didn't converge in PW6B95-D3(BJ).", "Its highest saddle lies below the free reactants in electronic energy, where transition-state theory overstates the rate. No barrier was sought on the way into the complex before it."]}, "run_times": ["search over shapes, conformers and spins, with the learned potential OrbMol-v2, 3 runs (2 to 4 atoms): 10 to 19 s each on 4 vCPUs (AMD EPYC, Intel Xeon).", "ωB97X-D3(BJ) relaxations and vibrations, and single points in four functionals, in PySCF, 2 runs (3 to 4 atoms): 392 to 2,136 s each on 16 vCPUs (AMD EPYC).", "ωB97X-D3(BJ) relaxations and vibrations, and single points in four functionals, in PySCF, 2 runs (1 to 2 atoms): 3 to 8 s each on 4 vCPUs (AMD EPYC).", "search for a reaction's path, with the learned potential OrbMol-v2, 2 runs (5 atoms): 81 to 146 s each on 16 vCPUs (AMD EPYC).", "ωB97X-D3(BJ) saddle search and vibrations, and single points in four functionals, in PySCF (5 atoms): 566 s on 8 vCPUs (AMD EPYC).", "ωB97X-D3(BJ) relaxation of a complex, its vibrations, and single points in four functionals, in PySCF, 2 runs (5 atoms): 510 to 672 s each on 8 vCPUs (AMD EPYC).", "CCSD(T) in a triple-zeta basis, and MP2 in that and a quadruple-zeta one, in PySCF, 3 runs (3 to 5 atoms): 158 to 1,084 s each on 8 vCPUs (AMD EPYC).", "CCSD(T) in a triple-zeta basis, and MP2 in that and a quadruple-zeta one, in PySCF, 2 runs (1 to 2 atoms): 2 to 4 s each on 4 vCPUs (AMD EPYC)."]}